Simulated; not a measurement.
{"series": "Reactions of YCl3 in the gas: abstraction at Y–Cl", "what_changes": "the other molecule", "about": "These values are gathered from the members' own records, and the series may have further members that aren't given here. A pair of members is compared in the methods that have both. The methods disagree on it if two put it in opposite orders, each by more than any stated margin, and it's otherwise too close to tell if one is within that margin. Signs are counted likewise. A percentage is null where the mean size is within the margin. Agreement between methods doesn't show that they're right.", "quantities": [{"quantity": "the reaction's enthalpy at 298 K, in kJ/mol", "methods_and_checks": ["Single points in def2-TZVPD in PySCF, on ωB97X-D3(BJ) structures (or in a few cases ωB97X-V's) that the learned potential OrbMol-v2 proposed, with harmonic thermal terms. Each is one reaction of free molecules in the gas, which was listed by rule, and the pair may react faster in another way. Against measurements on small molecules, ωB97M-V missed three of our five marks. Its reaction enthalpies are off by 7 kJ/mol on average (8%) in 27 cases with no transition metal, which passed, and by 20 (24%) in 14 with one, which missed. Its 16 rates of abstraction are off threefold on average, which passed. Its 12 other rates are off twentyfold, and their changes between like cases by 106%, which missed. The worst are its only two of transition metals: Ti(NMe2)4 with NH3 is ten million times too slow, for no known reason, and Fe(CO)4 with H2, which changes spin, 20,000 times too fast. Its 20 activation energies are off by 7 kJ/mol (42%), which missed. In that order CCSD(T), which lacks that Ti case, is off by 6%, 16%, elevenfold, eightfold and 21%. Four more cases have no calculated rate. Nearly all the rates are of silanes and germanes, and none is of Mo, W, Ru, Rh or Ir, nor of an exchange between centres, a silylation, an addition to an oxo or a transfer of O."], "members": [{"member": "YCl3 + CH3 → YCl2 + CH3Cl", "note": "Its own record has doubts.", "ωB97M-V": 161.8, "PW6B95-D3(BJ)": 154.1, "PBE0-D3(BJ)": 154.8, "r²SCAN-D4": 177.9}, {"member": "YCl3 + H → YCl2 + HCl", "ωB97M-V": 85.5, "PW6B95-D3(BJ)": 80.2, "PBE0-D3(BJ)": 82.8, "r²SCAN-D4": 86.8}, {"member": "YCl3 + SiCl3 → YCl2 + SiCl4", "note": "Its own record has doubts.", "ωB97M-V": 52.5, "PW6B95-D3(BJ)": 58.8, "PBE0-D3(BJ)": 59.2, "r²SCAN-D4": 69.7}, {"member": "YCl3 + SiH3 → YCl2 + SiH3Cl", "ωB97M-V": 55.0, "PW6B95-D3(BJ)": 54.2, "PBE0-D3(BJ)": 58.6, "r²SCAN-D4": 69.4}], "agreement": {"margin": 4.0, "all methods": {"on_each_member's_sign": {"agree": 4, "disagree": 0}, "on_each_pair's_order": {"agree": 5, "disagree": 0, "too_close_to_tell": 1}}, "PW6B95-D3(BJ) against ωB97M-V": {"on_each_member's_sign": {"agree": 4, "disagree": 0}, "on_each_pair's_order": {"agree": 5, "disagree": 0, "too_close_to_tell": 1}, "mean_difference": -1.88, "mean_absolute_difference_as_percent_of_the_mean_size": 5.7, "mean_absolute_difference_in_changes_between_members_as_percent_of_their_mean_size": 13.0}, "PBE0-D3(BJ) against ωB97M-V": {"on_each_member's_sign": {"agree": 4, "disagree": 0}, "on_each_pair's_order": {"agree": 5, "disagree": 0, "too_close_to_tell": 1}, "mean_difference": 0.15, "mean_absolute_difference_as_percent_of_the_mean_size": 5.6, "mean_absolute_difference_in_changes_between_members_as_percent_of_their_mean_size": 13.2}, "r²SCAN-D4 against ωB97M-V": {"on_each_member's_sign": {"agree": 4, "disagree": 0}, "on_each_pair's_order": {"agree": 5, "disagree": 0, "too_close_to_tell": 1}, "mean_difference": 12.2, "mean_absolute_difference_as_percent_of_the_mean_size": 13.8, "mean_absolute_difference_in_changes_between_members_as_percent_of_their_mean_size": 13.8}}}, {"quantity": "the enthalpy of the fastest path's highest saddle over the free reactants at 298 K, in kJ/mol", "methods_and_checks": ["Single points in def2-TZVPD in PySCF, on ωB97X-D3(BJ) structures (or in a few cases ωB97X-V's) that the learned potential OrbMol-v2 proposed, with harmonic thermal terms. Each is one reaction of free molecules in the gas, which was listed by rule, and the pair may react faster in another way. Against measurements on small molecules, ωB97M-V missed three of our five marks. Its reaction enthalpies are off by 7 kJ/mol on average (8%) in 27 cases with no transition metal, which passed, and by 20 (24%) in 14 with one, which missed. Its 16 rates of abstraction are off threefold on average, which passed. Its 12 other rates are off twentyfold, and their changes between like cases by 106%, which missed. The worst are its only two of transition metals: Ti(NMe2)4 with NH3 is ten million times too slow, for no known reason, and Fe(CO)4 with H2, which changes spin, 20,000 times too fast. Its 20 activation energies are off by 7 kJ/mol (42%), which missed. In that order CCSD(T), which lacks that Ti case, is off by 6%, 16%, elevenfold, eightfold and 21%. Four more cases have no calculated rate. Nearly all the rates are of silanes and germanes, and none is of Mo, W, Ru, Rh or Ir, nor of an exchange between centres, a silylation, an addition to an oxo or a transfer of O."], "members": [{"member": "YCl3 + CH3 → YCl2 + CH3Cl", "note": "Its own record has doubts.", "ωB97M-V": 136.2, "PW6B95-D3(BJ)": 116.0, "PBE0-D3(BJ)": 111.1, "r²SCAN-D4": 115.3}, {"member": "YCl3 + H → YCl2 + HCl", "ωB97M-V": 59.2, "PW6B95-D3(BJ)": 53.0, "PBE0-D3(BJ)": 51.3, "r²SCAN-D4": 46.4}], "agreement": {"margin": 4.0, "all methods": {"on_each_member's_sign": {"agree": 2, "disagree": 0}, "on_each_pair's_order": {"agree": 1, "disagree": 0}}, "PW6B95-D3(BJ) against ωB97M-V": {"on_each_member's_sign": {"agree": 2, "disagree": 0}, "on_each_pair's_order": {"agree": 1, "disagree": 0}, "mean_difference": -13.2, "mean_absolute_difference_as_percent_of_the_mean_size": 13.5, "mean_absolute_difference_in_changes_between_members_as_percent_of_their_mean_size": 18.2}, "PBE0-D3(BJ) against ωB97M-V": {"on_each_member's_sign": {"agree": 2, "disagree": 0}, "on_each_pair's_order": {"agree": 1, "disagree": 0}, "mean_difference": -16.5, "mean_absolute_difference_as_percent_of_the_mean_size": 16.9, "mean_absolute_difference_in_changes_between_members_as_percent_of_their_mean_size": 22.3}, "r²SCAN-D4 against ωB97M-V": {"on_each_member's_sign": {"agree": 2, "disagree": 0}, "on_each_pair's_order": {"agree": 1, "disagree": 0}, "mean_difference": -16.8, "mean_absolute_difference_as_percent_of_the_mean_size": 17.2, "mean_absolute_difference_in_changes_between_members_as_percent_of_their_mean_size": 10.5}}}]}